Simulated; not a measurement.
{"series": "The size of Rh on a site of Hf in crystals with a gap, at the charge 0", "what_changes": "the host", "about": "These values are gathered from the members' own records, and the series may have further members that aren't given here. A pair of members is compared in the methods that have both. The methods disagree on it if two put it in opposite orders, each by more than any stated margin, and it's otherwise too close to tell if one is within that margin. Signs are counted likewise. A percentage is null where the mean size is within the margin. Agreement between methods doesn't show that they're right.", "quantities": [{"quantity": "the relaxation volume, in Å³", "methods_and_checks": ["Plane-wave PAW DFT, from supercells' stresses, with each method on its own lattice. Against measurements, and as a share of their mean size, HSE06 missed the volumes of 12 dopants in Si, Ge, GaAs and diamond by 20% on average, the pressure shifts of 16 levels in Si, Ge, GaAs and InP by 19%, and the traceless dipoles of 6 defects in Si and diamond by 26%, with every clear sign right. Most of those levels' shifts are largely the band's own. No other host was checked, and so no oxide or nitride."], "members": [{"member": "monoclinic HfO2", "HSE06": -1.9, "DD-r²SCAN": -2.1, "r²SCAN": -0.7}, {"member": "polar Hf0.5Zr0.5O2 with its cations ordered", "HSE06": -0.5, "DD-r²SCAN": -0.8, "r²SCAN": -0.3}], "agreement": {"margin": 0.7, "all methods": {"on_each_member's_sign": {"agree": 0, "disagree": 0, "too_close_to_tell": 2}, "on_each_pair's_order": {"agree": 0, "disagree": 0, "too_close_to_tell": 1}}, "DD-r²SCAN against HSE06": {"on_each_member's_sign": {"agree": 1, "disagree": 0, "too_close_to_tell": 1}, "on_each_pair's_order": {"agree": 1, "disagree": 0}, "mean_difference": -0.25, "mean_absolute_difference_as_percent_of_the_mean_size": 20.8, "mean_absolute_difference_in_changes_between_members_as_percent_of_their_mean_size": 7.1}, "r²SCAN against HSE06": {"on_each_member's_sign": {"agree": 0, "disagree": 0, "too_close_to_tell": 2}, "on_each_pair's_order": {"agree": 0, "disagree": 0, "too_close_to_tell": 1}, "mean_difference": 0.7, "mean_absolute_difference_as_percent_of_the_mean_size": 58.3, "mean_absolute_difference_in_changes_between_members_as_percent_of_their_mean_size": 71.4}}}]}